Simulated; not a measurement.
{"material": "I4/mmm CaO₂(001) on R-3c Ga₂O₃(01-12)", "family": "junctions of semiconductors and insulators", "design": {"substrate": "Ga2O3 R-3c", "film": "CaO2", "fit": 1}, "method": "One abrupt interface between two stoichiometric slabs in vacuum, at 0 K, with the film strained to the substrate. Each crystal was relaxed beforehand in r²SCAN+rVV10 in VASP. The learned potential PET-MAD ranked its faces and endings, and with D3 chose the arrangement, and but for a ferromagnet set the film's thinning and inner displacements and each slab's far face, which DFT holds as they are. r²SCAN+rVV10 in our DFT code (PAW, 480 eV, dipole correction) relaxed up to 6 Å on each side of the interface, and the same atoms of each slab alone, for up to three pairs of endings. The values are those of the pair with the highest work of separation less what its two cuts cost in the potential. Band edges are those of the unstrained bulk crystals in HSE06, plus any spin–orbit shift from r²SCAN in VASP, lined up by the atoms' potentials in each slab's middle, and followed to the interface along any field there.", "check_against_measurements": {"summary": "The valence offsets were compared with published measurements on 103 pairs, whatever face was measured, and the conduction offsets on 40, many of them derived from measured gaps. They were 0.91 and 0.93 eV off (root mean square). Half of the valence offsets were within 0.38 eV, but 19 missed by over 1 eV, and the worst by 3.9 eV. Sorted afterwards, those with a face that is said to be made neutral by a partly filled plane, or with a warning of a field, did no better than predicting no change, and those with a gap of over 6 eV were about 1.2 eV off. The work and the dipole are unchecked. About a fifth of the library was added after this comparison: most of its magnets, ordered alloys and semimetals, every crystal of over 24 atoms, and those with Pr, Nd or a noble gas.", "properties": {"valence offset": {"bar": "missed, with a mean error in a change of 0.92 eV, against a bar of 0.35 and 1.76 for predicting no change", "least_change_taken_as_resolved": "0.95 eV"}, "conduction offset": {"bar": "missed, with a mean error in a change of 0.70 eV, against a bar of 0.35 and 1.42 for predicting no change", "least_change_taken_as_resolved": "0.95 eV"}}}, "known_limit": "Our DFT code often warns that a k-mesh, which is shifted off Γ, lacks the crystal's symmetry. For 107 bulk crystals with that warning, the HSE06 gaps were within 0.1 eV of VASP's. Its effect on the slabs is untested.", "warnings": ["Nothing tests whether the two crystals would react, or whether this interface could be grown. Other faces, endings or oxygen contents can give very different values."], "caution": "Some of these results are doubtful; see the notes after them.", "substrate": {"formula": "Ga2O3", "space_group": "R-3c", "lattice_lengths_A": [4.985, 4.985, 13.421], "face": "(01-12)", "cells_in_the_ending": 1, "outer_planes_before_relaxing": "O₂, Ga₂ at 0.3 Å, O₂ at 1.1 Å, Ga₂ at 1.9 Å", "hse06_gap_eV": 4.63, "spin_orbit_coupling_included": true, "bare_ionisation_energy_eV": 8.14, "bare_electron_affinity_eV": 3.51}, "film": {"formula": "CaO2", "space_group": "I4/mmm", "lattice_lengths_A": [3.273, 3.273, 6.634], "face": "(001)", "cells_in_the_ending": 1, "outer_planes_before_relaxing": "O, Ca at 0.8 Å, O at 1.5 Å", "hse06_gap_eV": 5.11, "spin_orbit_coupling_included": false, "bare_ionisation_energy_eV": 6.43, "bare_electron_affinity_eV": 1.32}, "fit": "5 cells of CaO₂(001) on 2 of Ga₂O₃(01-12), with [2-10] along [20-2-1], in 53.0 Å² and 190 atoms; the film is strained by +2.8% and −3.7% in the plane and +0.6% along its normal", "values": {"valence_offset_eV": 1.42, "conduction_offset_eV": 1.9, "work_of_separation_J_per_m2": 0.84, "shortest_distance_across_A": 1.98, "interface_dipole_eV": -0.29, "alignment": "staggered (type II), with the lower conduction edge in Ga₂O₃ and the higher valence edge in CaO₂"}, "standard_errors": {}, "definitions": {"valence_offset_eV": "The film's valence edge less the substrate's.", "conduction_offset_eV": "The film's conduction edge less the substrate's.", "work_of_separation_J_per_m2": "The energy to part the interface into two relaxed slabs, with the film still strained.", "shortest_distance_across_A": "The shortest distance between an atom of the substrate and one of the film.", "interface_dipole_eV": "How far joining raises the film's levels against the substrate's, from where a common vacuum level puts them."}, "search": ["the learned potential PET-MAD, with D3's dispersion, relaxed 32 placings, and has a work of separation of 0.83 J/m² for this one", "Ga₂O₃ ends, before relaxing and in one cell of its face, in O₂, Ga₂ at 0.3 Å, O₂ at 1.1 Å, Ga₂ at 1.9 Å", "CaO₂ ends, before relaxing and in one cell of its face, in O, Ca at 0.8 Å, O at 1.5 Å"], "other_endings": [], "bonding": "shortest distance across 1.98 Å (O–Ga, the film's atom first); contacts within 1.17 times their covalent radii and 0.7 Å of both atoms' shortest: O–Ga 3.8 per nm² at 1.98–2.04 Å, Ca–O 7.5 per nm² at 2.40–2.69 Å", "structure": {"cell_A": [[4.985, 5.32, 0.0], [-4.985, 5.32, 0.0], [0.0, 0.0, 50.4]], "symbols": "O O Ga Ga O O Ga Ga O O O O Ga Ga O O Ga Ga O O O O Ga Ga O O Ga Ga O O O O Ga Ga O O Ga Ga O O O O Ga Ga O O Ga Ga O O O O Ga Ga O O Ga Ga O O O O Ga Ga O O Ga Ga O O O O Ga Ga O O Ga Ga O O O O Ga Ga O O Ga Ga O O O O Ga Ga O O Ga Ga O O O Ca O O Ca O O Ca O O Ca O O Ca O O Ca O O Ca O O Ca O O Ca O O Ca O O Ca O O Ca O O Ca O O Ca O O Ca O O Ca O O Ca O O Ca O O Ca O O Ca O O Ca O O Ca O O Ca O O Ca O O Ca O O Ca O O Ca O O Ca O O Ca O O Ca O", "substrate_atoms": 100, "positions_from_the_learned_potential_A": [[0.73, 3.52, 6.56], [-3.22, 6.18, 6.55], [2.32, 2.64, 6.98], [-4.81, 5.3, 6.98], [-0.96, 6.75, 7.54], [3.45, 4.09, 7.54], [-0.04, 8.25, 8.36], [-2.45, 5.59, 8.36], [1.71, 2.19, 8.79], [0.78, 4.85, 8.79], [-1.72, 5.75, 10.14], [-0.77, 8.41, 10.14], [0.0, 10.3, 10.51], [-2.49, 7.65, 10.51], [1.51, 3.79, 11.27], [0.98, 1.13, 11.27], [2.49, 5.26, 12.03], [-0.0, 7.92, 12.03], [-0.76, 9.82, 12.37], [-1.74, 7.16, 12.37], [0.76, 2.76, 13.8], [-3.25, 5.42, 13.8], [-2.49, 7.32, 14.14], [-0.0, 9.98, 14.14], [-0.98, 6.13, 14.9], [-1.51, 8.79, 14.9], [-0.0, 7.6, 15.66], [2.49, 4.94, 15.66], [-3.25, 6.84, 16.0], [0.76, 4.18, 16.0], [3.25, 5.1, 17.43], [-0.76, 7.76, 17.43], [-0.0, 9.65, 17.77], [-2.49, 6.99, 17.77], [1.51, 3.14, 18.52], [-4.01, 5.8, 18.51], [2.49, 4.61, 19.28], [-0.0, 7.26, 19.27], [-0.77, 9.16, 19.65], [-1.73, 6.51, 19.66], [0.74, 2.1, 21.03], [1.76, 4.73, 21.05], [-2.52, 6.67, 21.41], [-0.04, 9.34, 21.4], [-0.98, 5.44, 22.25], [-1.5, 8.08, 22.22], [0.11, 6.96, 22.77], [2.44, 4.27, 22.94], [-3.32, 6.03, 23.22], [0.79, 3.42, 23.28], [0.73, 8.84, 6.56], [1.76, 6.18, 6.55], [2.32, 7.96, 6.98], [0.18, 5.3, 6.98], [-0.96, 1.43, 7.54], [-1.53, 4.09, 7.54], [-0.04, 2.93, 8.36], [2.54, 5.59, 8.36], [1.71, 7.51, 8.79], [-4.2, 4.85, 8.79], [3.26, 5.75, 10.14], [-0.77, 3.09, 10.14], [0.0, 4.99, 10.51], [2.49, 7.65, 10.51], [-3.47, 3.79, 11.27], [0.98, 6.45, 11.27], [-2.49, 5.26, 12.03], [-0.0, 2.6, 12.03], [-0.76, 4.5, 12.37], [3.25, 7.16, 12.37], [0.76, 8.08, 13.8], [1.74, 5.42, 13.8], [2.49, 7.32, 14.14], [-0.0, 4.66, 14.14], [4.01, 6.13, 14.9], [-1.51, 3.47, 14.9], [-0.0, 2.28, 15.66], [-2.49, 4.94, 15.66], [1.74, 6.84, 16.0], [0.76, 9.5, 16.0], [-1.74, 5.1, 17.43], [-0.76, 2.44, 17.43], [-0.0, 4.33, 17.77], [2.49, 6.99, 17.77], [1.51, 8.46, 18.52], [0.98, 5.8, 18.53], [-2.48, 4.61, 19.25], [-0.0, 1.95, 19.27], [-0.75, 3.85, 19.65], [3.26, 6.5, 19.65], [0.79, 7.39, 21.0], [-3.29, 4.76, 20.97], [2.52, 6.62, 21.42], [0.02, 3.99, 21.42], [3.98, 5.46, 22.27], [-1.53, 2.81, 22.2], [0.04, 1.69, 22.91], [-2.6, 4.3, 22.71], [1.69, 6.1, 23.29], [0.77, 8.78, 23.2], [-1.8, 4.26, 43.85], [-0.81, 2.13, 43.02], [-1.81, 4.26, 42.34], [-0.81, 2.14, 40.47], [-1.81, 4.27, 39.71], [-0.81, 2.13, 38.98], [-1.8, 4.26, 37.14], [-0.81, 2.13, 36.39], [-1.8, 4.26, 35.64], [-0.81, 2.13, 33.81], [-1.8, 4.26, 33.05], [-0.81, 2.13, 32.3], [-1.8, 4.26, 30.47], [-0.8, 2.11, 29.89], [-1.76, 4.2, 28.98], [-0.76, 1.98, 26.12], [-1.79, 4.27, 26.72], [-0.84, 1.47, 24.71], [1.19, 3.19, 43.85], [-2.8, 6.39, 43.02], [1.18, 3.2, 42.34], [-2.81, 6.4, 40.47], [1.18, 3.2, 39.71], [-2.8, 6.39, 38.98], [1.19, 3.2, 37.14], [-2.8, 6.39, 36.39], [1.19, 3.2, 35.64], [-2.8, 6.39, 33.81], [1.19, 3.2, 33.05], [-2.8, 6.39, 32.3], [1.19, 3.2, 30.47], [-2.85, 6.41, 29.56], [1.17, 3.23, 28.97], [-2.73, 6.57, 27.18], [1.22, 2.92, 25.64], [-2.73, 6.14, 25.75], [2.19, 6.38, 43.85], [3.18, 4.26, 43.02], [2.18, 6.39, 42.34], [3.18, 4.27, 40.47], [2.18, 6.4, 39.71], [3.18, 4.26, 38.98], [2.19, 6.39, 37.14], [3.18, 4.26, 36.39], [2.18, 6.39, 35.64], [3.18, 4.26, 33.81], [2.19, 6.39, 33.05], [3.18, 4.26, 32.3], [2.19, 6.39, 30.47], [3.17, 4.28, 29.85], [2.21, 6.46, 28.96], [3.14, 4.18, 26.1], [2.15, 6.2, 25.63], [3.31, 3.63, 24.71], [-4.79, 5.32, 43.85], [1.19, 8.52, 43.02], [-4.8, 5.32, 42.34], [1.18, 8.53, 40.47], [-4.8, 5.33, 39.71], [1.19, 8.52, 38.98], [-4.79, 5.33, 37.14], [1.19, 8.52, 36.39], [-4.79, 5.33, 35.64], [1.19, 8.52, 33.81], [-4.79, 5.33, 33.05], [1.19, 8.52, 32.3], [-4.79, 5.33, 30.47], [1.17, 8.54, 29.65], [-4.87, 5.32, 28.97], [0.96, 8.96, 27.12], [0.33, 10.19, 25.19], [1.38, 8.29, 25.86], [-0.8, 7.45, 43.85], [0.19, 5.32, 43.02], [-0.81, 7.45, 42.34], [0.19, 5.34, 40.47], [-0.81, 7.46, 39.71], [0.19, 5.33, 38.98], [-0.81, 7.45, 37.14], [0.19, 5.33, 36.39], [-0.81, 7.45, 35.64], [0.19, 5.33, 33.81], [-0.81, 7.45, 33.05], [0.19, 5.33, 32.3], [-0.81, 7.45, 30.47], [0.22, 5.33, 29.65], [-0.84, 7.49, 28.97], [0.32, 5.43, 27.07], [-0.75, 7.41, 26.56], [0.09, 5.1, 25.62]], "relaxed_positions_A": [[0.73, 3.52, 6.56], [-3.22, 6.18, 6.55], [2.32, 2.64, 6.98], [-4.81, 5.3, 6.98], [-0.96, 6.75, 7.54], [3.45, 4.09, 7.54], [-0.04, 8.25, 8.36], [-2.45, 5.59, 8.36], [1.71, 2.19, 8.79], [0.78, 4.85, 8.79], [-1.72, 5.75, 10.14], [-0.77, 8.41, 10.14], [0.0, 10.3, 10.51], [-2.49, 7.65, 10.51], [1.51, 3.79, 11.27], [0.98, 1.13, 11.27], [2.49, 5.26, 12.03], [0.0, 7.92, 12.03], [-0.76, 9.82, 12.37], [-1.74, 7.16, 12.37], [0.76, 2.76, 13.8], [-3.25, 5.42, 13.8], [-2.49, 7.32, 14.14], [0.0, 9.98, 14.14], [-0.98, 6.13, 14.9], [-1.51, 8.79, 14.9], [0.0, 7.6, 15.66], [2.49, 4.94, 15.66], [-3.25, 6.84, 16.0], [0.76, 4.18, 16.0], [3.25, 5.1, 17.43], [-0.76, 7.76, 17.43], [0.0, 9.65, 17.77], [-2.49, 6.99, 17.77], [1.52, 3.14, 18.51], [-4.01, 5.81, 18.5], [2.49, 4.61, 19.28], [-0.0, 7.26, 19.28], [-0.76, 9.17, 19.64], [-1.74, 6.51, 19.65], [0.74, 2.1, 21.02], [1.76, 4.73, 21.04], [-2.52, 6.68, 21.42], [-0.05, 9.35, 21.4], [-0.98, 5.45, 22.24], [-1.49, 8.09, 22.21], [0.1, 6.97, 22.77], [2.44, 4.28, 22.95], [-3.31, 6.05, 23.18], [0.79, 3.43, 23.26], [0.73, 8.84, 6.56], [1.76, 6.18, 6.55], [2.32, 7.96, 6.98], [0.18, 5.3, 6.98], [-0.96, 1.43, 7.54], [-1.53, 4.09, 7.54], [-0.04, 2.93, 8.36], [2.54, 5.59, 8.36], [1.71, 7.51, 8.79], [-4.2, 4.85, 8.79], [3.26, 5.75, 10.14], [-0.77, 3.09, 10.14], [0.0, 4.99, 10.51], [2.49, 7.65, 10.51], [-3.47, 3.79, 11.27], [0.98, 6.45, 11.27], [-2.49, 5.26, 12.03], [0.0, 2.6, 12.03], [-0.76, 4.5, 12.37], [3.25, 7.16, 12.37], [0.76, 8.08, 13.8], [1.74, 5.42, 13.8], [2.49, 7.32, 14.14], [0.0, 4.66, 14.14], [4.01, 6.13, 14.9], [-1.51, 3.47, 14.9], [0.0, 2.28, 15.66], [-2.49, 4.94, 15.66], [1.74, 6.84, 16.0], [0.76, 9.5, 16.0], [-1.74, 5.1, 17.43], [-0.76, 2.44, 17.43], [0.0, 4.33, 17.77], [2.49, 6.99, 17.77], [1.51, 8.46, 18.5], [0.98, 5.8, 18.51], [-2.48, 4.61, 19.26], [-0.0, 1.95, 19.28], [-0.75, 3.86, 19.64], [3.26, 6.5, 19.64], [0.79, 7.39, 21.0], [-3.29, 4.75, 20.95], [2.52, 6.62, 21.43], [0.03, 3.99, 21.43], [3.98, 5.47, 22.26], [-1.52, 2.82, 22.19], [0.05, 1.7, 22.92], [-2.6, 4.31, 22.7], [1.7, 6.11, 23.27], [0.77, 8.78, 23.18], [-1.8, 4.25, 43.78], [-0.81, 2.12, 42.96], [-1.81, 4.25, 42.27], [-0.81, 2.14, 40.41], [-1.81, 4.26, 39.65], [-0.81, 2.13, 38.91], [-1.8, 4.25, 37.08], [-0.81, 2.13, 36.33], [-1.8, 4.25, 35.57], [-0.81, 2.13, 33.74], [-1.8, 4.25, 32.99], [-0.81, 2.13, 32.24], [-1.8, 4.25, 30.41], [-0.8, 2.09, 29.84], [-1.74, 4.17, 28.93], [-0.77, 2.01, 26.07], [-1.79, 4.28, 26.67], [-0.85, 1.46, 24.67], [1.19, 3.18, 43.78], [-2.8, 6.38, 42.96], [1.18, 3.19, 42.27], [-2.81, 6.39, 40.41], [1.18, 3.2, 39.65], [-2.8, 6.38, 38.91], [1.19, 3.19, 37.08], [-2.8, 6.38, 36.33], [1.19, 3.19, 35.57], [-2.8, 6.38, 33.74], [1.19, 3.19, 32.99], [-2.8, 6.38, 32.24], [1.19, 3.19, 30.41], [-2.85, 6.39, 29.49], [1.18, 3.22, 28.9], [-2.72, 6.57, 27.13], [1.23, 2.96, 25.68], [-2.74, 6.16, 25.7], [2.19, 6.38, 43.78], [3.18, 4.25, 42.96], [2.18, 6.38, 42.27], [3.18, 4.26, 40.41], [2.18, 6.39, 39.65], [3.18, 4.25, 38.91], [2.18, 6.38, 37.08], [3.18, 4.25, 36.33], [2.18, 6.38, 35.57], [3.18, 4.25, 33.74], [2.18, 6.38, 32.99], [3.18, 4.25, 32.24], [2.18, 6.38, 30.41], [3.17, 4.27, 29.8], [2.2, 6.44, 28.9], [3.16, 4.19, 26.08], [2.16, 6.21, 25.62], [3.31, 3.65, 24.68], [-4.79, 5.31, 43.78], [1.19, 8.51, 42.96], [-4.8, 5.32, 42.27], [1.18, 8.52, 40.41], [-4.8, 5.32, 39.65], [1.19, 8.51, 38.91], [-4.79, 5.32, 37.08], [1.19, 8.51, 36.33], [-4.8, 5.32, 35.57], [1.19, 8.51, 33.74], [-4.8, 5.32, 32.99], [1.19, 8.51, 32.24], [-4.79, 5.32, 30.41], [1.17, 8.53, 29.58], [-4.87, 5.32, 28.91], [0.97, 8.97, 27.1], [0.33, 10.19, 25.19], [1.38, 8.29, 25.83], [-0.8, 7.44, 43.78], [0.19, 5.32, 42.96], [-0.81, 7.44, 42.27], [0.18, 5.33, 40.41], [-0.81, 7.45, 39.65], [0.19, 5.32, 38.91], [-0.81, 7.45, 37.08], [0.19, 5.32, 36.33], [-0.81, 7.45, 35.57], [0.19, 5.32, 33.74], [-0.81, 7.45, 32.99], [0.19, 5.32, 32.24], [-0.81, 7.45, 30.41], [0.22, 5.32, 29.61], [-0.83, 7.47, 28.92], [0.34, 5.38, 27.01], [-0.72, 7.4, 26.55], [0.09, 5.14, 25.55]], "largest_force_eV_per_A": 0.11}, "notes_on_the_results": {"warnings": ["The interface has rearranged, moving an atom of Ca in CaO₂ by 1.2 Å. The work includes that, and another search could end elsewhere."]}, "run_times": ["structure search with the learned potential PET-MAD and D3 (190 atoms): 377 s on 16 vCPUs (Intel Xeon).", "r²SCAN+rVV10 potentials and edges of a bulk crystal in our DFT code, 2 runs (3 to 10 atoms): 4 to 5 s each on 16 vCPUs (AMD EPYC).", "HSE06 band edges of a bulk crystal in our DFT code, 2 runs (3 to 10 atoms): 6 to 7 s each on 16 vCPUs (AMD EPYC).", "r²SCAN+rVV10 relaxation of a slab in our DFT code, 3 runs (90 to 190 atoms): 84 to 475 s each on 16 vCPUs (Intel Xeon).", "r²SCAN+rVV10 single point of a slab in our DFT code, 3 runs (90 to 190 atoms): 52 to 352 s each on 16 vCPUs (AMD EPYC, Intel Xeon)."]}